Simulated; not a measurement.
{"series": "Paramagnetic defects on a site of O in β-Ga₂O₃, at the charge +2", "what_changes": "what is there (a small v is a vacancy)", "about": "These values are gathered from the members' own records, and the series may have further members that aren't given here. A pair of members is compared in the methods that have both. The methods disagree on it if two put it in opposite orders, each by more than any stated margin, and it's otherwise too close to tell if one is within that margin. Signs are counted likewise. A percentage is null where the mean size is within the margin. Agreement between methods doesn't show that they're right.", "quantities": [{"quantity": "the principal hyperfine coupling of ⁶⁹Ga, for the shell and along the axis where it's largest in HSE06, in MHz", "methods_and_checks": ["These are calculated by DFT in VASP, in HSE06, a dielectric-dependent PBE0, r²SCAN and PBEsol, all at HSE06's static structure, with no spin–orbit coupling. Even in the hybrids, a small isotropic part can be off by tens of per cent or more for that reason, as each record's tests on radicals show. Each cell has one k-point. For the same spin density a coupling goes as 1/S. Against measured couplings, HSE06's median error in size was 7% for nuclei other than transition-metal guests' own, which passed our check, and 39% for those, which missed it: d³ and d⁵ ions were too small, and the d⁷ and d⁸ ions of Co, Ni and Cu too large."], "members": [{"member": "As_O, S = 1/2", "note": "on site 1 of O's 3 kinds (3 Ga at a mean 1.91 Å in the crystal); never the lowest charge", "HSE06": 247.0, "DD-PBE0": 248.0, "r²SCAN": 248.0, "PBEsol": 268.0}, {"member": "Br_O, S = 1/2", "note": "on site 1 of O's 3 kinds (3 Ga at a mean 1.91 Å in the crystal); never the lowest charge", "HSE06": -53.6, "DD-PBE0": -53.5, "r²SCAN": -52.5, "PBEsol": -44.0}, {"member": "N_O, S = 1/2", "note": "on site 1 of O's 3 kinds (3 Ga at a mean 1.91 Å in the crystal)", "HSE06": -91.8, "DD-PBE0": -92.4, "r²SCAN": -101.0, "PBEsol": -80.7}, {"member": "P_O, S = 1/2", "note": "on site 1 of O's 3 kinds (3 Ga at a mean 1.91 Å in the crystal); never the lowest charge", "HSE06": 169.0, "DD-PBE0": 170.0, "r²SCAN": 158.0, "PBEsol": 180.0}], "agreement": {"margin": 1.0, "all methods": {"on_each_member's_sign": {"agree": 4, "disagree": 0}, "on_each_pair's_order": {"agree": 6, "disagree": 0}}, "DD-PBE0 against HSE06": {"on_each_member's_sign": {"agree": 4, "disagree": 0}, "on_each_pair's_order": {"agree": 6, "disagree": 0}, "mean_difference": 0.375, "mean_absolute_difference_as_percent_of_the_mean_size": 0.5, "mean_absolute_difference_in_changes_between_members_as_percent_of_their_mean_size": 0.5}, "r²SCAN against HSE06": {"on_each_member's_sign": {"agree": 4, "disagree": 0}, "on_each_pair's_order": {"agree": 6, "disagree": 0}, "mean_difference": -4.53, "mean_absolute_difference_as_percent_of_the_mean_size": 4.0, "mean_absolute_difference_in_changes_between_members_as_percent_of_their_mean_size": 3.8}, "PBEsol against HSE06": {"on_each_member's_sign": {"agree": 4, "disagree": 0}, "on_each_pair's_order": {"agree": 6, "disagree": 0}, "mean_difference": 13.2, "mean_absolute_difference_as_percent_of_the_mean_size": 9.4, "mean_absolute_difference_in_changes_between_members_as_percent_of_their_mean_size": 2.8}}}, {"quantity": "the principal hyperfine coupling of ¹⁷O, for the shell and along the axis where it's largest in HSE06, in MHz", "methods_and_checks": ["These are calculated by DFT in VASP, in HSE06, a dielectric-dependent PBE0, r²SCAN and PBEsol, all at HSE06's static structure, with no spin–orbit coupling. Even in the hybrids, a small isotropic part can be off by tens of per cent or more for that reason, as each record's tests on radicals show. Each cell has one k-point. For the same spin density a coupling goes as 1/S. Against measured couplings, HSE06's median error in size was 7% for nuclei other than transition-metal guests' own, which passed our check, and 39% for those, which missed it: d³ and d⁵ ions were too small, and the d⁷ and d⁸ ions of Co, Ni and Cu too large."], "members": [{"member": "As_O, S = 1/2", "note": "on site 1 of O's 3 kinds (3 Ga at a mean 1.91 Å in the crystal); never the lowest charge", "HSE06": -64.5, "DD-PBE0": -64.8, "r²SCAN": -70.2, "PBEsol": -60.7}, {"member": "Br_O, S = 1/2", "note": "on site 1 of O's 3 kinds (3 Ga at a mean 1.91 Å in the crystal); never the lowest charge", "HSE06": -277.0, "DD-PBE0": -282.0, "r²SCAN": -278.0, "PBEsol": -183.0}, {"member": "N_O, S = 1/2", "note": "on site 1 of O's 3 kinds (3 Ga at a mean 1.91 Å in the crystal)", "HSE06": -116.0, "DD-PBE0": -116.0, "r²SCAN": -127.0, "PBEsol": -103.0}, {"member": "P_O, S = 1/2", "note": "on site 1 of O's 3 kinds (3 Ga at a mean 1.91 Å in the crystal); never the lowest charge", "HSE06": -51.2, "DD-PBE0": -51.3, "r²SCAN": -53.8, "PBEsol": -47.4}], "agreement": {"margin": 1.0, "all methods": {"on_each_member's_sign": {"agree": 4, "disagree": 0}, "on_each_pair's_order": {"agree": 6, "disagree": 0}}, "DD-PBE0 against HSE06": {"on_each_member's_sign": {"agree": 4, "disagree": 0}, "on_each_pair's_order": {"agree": 6, "disagree": 0}, "mean_difference": -1.35, "mean_absolute_difference_as_percent_of_the_mean_size": 1.1, "mean_absolute_difference_in_changes_between_members_as_percent_of_their_mean_size": 2.1}, "r²SCAN against HSE06": {"on_each_member's_sign": {"agree": 4, "disagree": 0}, "on_each_pair's_order": {"agree": 6, "disagree": 0}, "mean_difference": -5.07, "mean_absolute_difference_as_percent_of_the_mean_size": 4.0, "mean_absolute_difference_in_changes_between_members_as_percent_of_their_mean_size": 4.5}, "PBEsol against HSE06": {"on_each_member's_sign": {"agree": 4, "disagree": 0}, "on_each_pair's_order": {"agree": 6, "disagree": 0}, "mean_difference": 28.6, "mean_absolute_difference_as_percent_of_the_mean_size": 22.5, "mean_absolute_difference_in_changes_between_members_as_percent_of_their_mean_size": 38.4}}}]}